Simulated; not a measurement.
{"formula": "Y4Hf3O12", "space_group": "P-1", "property": "elastic stiffness", "method": {"name": "r²SCAN, from the stresses under strains of about 1% with the atoms relaxed, at 0 K", "program": "dft", "known_error": "In our tests of r²SCAN on semiconductors and insulators without moments, the bulk modulus was typically 6% from the measured one (167 crystals), and the shear modulus 4%, mostly too high (57)."}, "notes": ["The constants are the independent ones, in Voigt's notation, with x along a and y in the plane of a and b.", "The first three moduli are a polycrystal's, as Hill's means of Reuss's and Voigt's bounds, and they give the sound speeds and the Debye temperature. The hydrostatic bulk modulus is a single crystal's, in the limit of zero pressure. The minimum conductivity is Cahill's estimate of what vibrations alone would carry in the same solid fully disordered, at high temperature, and isn't the crystal's.", "An elastically stable crystal can still have unstable vibrations.", "The values leave out spin–orbit coupling.", "The remaining notes are on the crystal's structure and ground state.", "The gap in r²SCAN is typically 20 to 30% too narrow, by our tests."], "caution": "The crystal's structure or ground state is in some doubt; see the notes after the results.", "structure": {"cell": {"a": 6.336, "b": 6.432, "c": 12.714, "alpha": 99.26, "beta": 99.21, "gamma": 99.31}, "sites": [["Y", "2i", 0.1139, 0.1332, 0.4016], ["Y", "2i", 0.1909, 0.3888, 0.6822], ["Y", "2i", 0.2045, 0.3902, 0.1815], ["Y", "2i", 0.358, 0.6951, 0.9483], ["Hf", "2i", 0.1073, 0.1426, 0.9055], ["Hf", "2i", 0.3525, 0.6708, 0.4476], ["Hf", "2i", 0.4911, 0.9929, 0.7467], ["O", "2i", 0.0647, 0.8337, 0.9622], ["O", "2i", 0.0698, 0.4129, 0.8426], ["O", "2i", 0.0916, 0.8182, 0.4615], ["O", "2i", 0.0952, 0.4338, 0.343], ["O", "2i", 0.1796, 0.0545, 0.7165], ["O", "2i", 0.1851, 0.0328, 0.2039], ["O", "2i", 0.3132, 0.402, 0.028], ["O", "2i", 0.3287, 0.423, 0.534], ["O", "2i", 0.4223, 0.076, 0.9046], ["O", "2i", 0.4263, 0.7005, 0.2944], ["O", "2i", 0.4273, 0.6835, 0.7783], ["O", "2i", 0.476, 0.1161, 0.4106]], "relaxed_in": "r²SCAN", "starting_structure": "a guess, made by putting other elements into another crystal's structure, and relaxing or resizing it with learned potentials"}, "values": {"bulk_modulus_GPa": 175, "shear_modulus_GPa": 81.0, "young_modulus_GPa": 211, "poisson_ratio": 0.3, "elastically_stable": true, "elastic_constants_GPa": {"C11": 301, "C12": 137, "C13": 126, "C22": 251, "C23": 123, "C33": 261, "C44": 92.6, "C55": 87.8, "C66": 93.6, "C14": -8.6, "C15": 5.5, "C16": -1.0, "C24": 8.6, "C25": -8.7, "C26": -1.1, "C34": 3.1, "C35": 23.2, "C36": -13.6, "C45": -1.9, "C46": 3.4, "C56": 6.7}, "density_g_per_cm3": 7.26, "hydrostatic_bulk_modulus_GPa": 174, "bulk_modulus_bounds_GPa": [174, 176], "shear_modulus_bounds_GPa": [78.8, 83.3], "universal_anisotropy_index": 0.29, "bulk_over_shear_modulus": 2.16, "young_moduli_along_x_y_z_GPa": [207, 163, 176], "linear_compressibilities_along_x_y_z_per_TPa": [1.44, 2.11, 2.21], "longitudinal_sound_speed_km_per_s": 6.24, "transverse_sound_speed_km_per_s": 3.34, "mean_sound_speed_km_per_s": 3.73, "debye_temperature_K": 472, "minimum_lattice_thermal_conductivity_W_per_m_K": 1.3}, "ground_state": {"method": "r²SCAN", "program": "dft", "energy_above_hull_meV_per_atom": 10, "magnetic_order": "none"}, "notes_on_the_results": {"notes": ["The remaining notes are on the crystal's structure and ground state.", "The crystal lies 10 meV per atom above another structure of this formula, one from our own calculations in space group P-1 too but with its atoms arranged differently."]}, "run_times": {"this_property": ["r²SCAN relaxation in a fixed cell for the elastic constants, 13 runs (38 atoms, 40 k-points): from 29 s (3 steps) to 72 s (6 steps) on 16 vCPUs (AMD EPYC), summing to 12 min."]}}